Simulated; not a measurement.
{"material": "P4₁2₁2 SiO₂(101) on Pbcm PbO(100)", "family": "junctions of semiconductors and insulators", "design": {"substrate": "PbO", "film": "SiO2 P4_12_12", "fit": 1}, "method": "One abrupt interface between two stoichiometric slabs in vacuum, at 0 K, with the film strained to the substrate. Indices are on the axes of each space group's standard setting. Each crystal was relaxed beforehand in r²SCAN+rVV10 in VASP. The learned potential PET-MAD ranked its faces and endings, and with D3 chose the arrangement, and but for magnetic metals and some other magnets set the film's thinning and inner displacements and each slab's far face, which DFT holds as they are. r²SCAN+rVV10 in our DFT code (PAW, 480 eV, dipole correction) relaxed up to 6 Å on each side of the interface, and the same atoms of each slab alone, for up to three pairs of endings. The values are those of the pair with the highest work of separation less the cost of its two cuts, which is the potential's less what the bare slabs gain in DFT. That pair's bare film is then compared, by its shape, with a table, made once beforehand, of the substrates that this library's calculations relaxed for the same cut of its face. Here the most like of them lies clearly above the lowest in a cell that tiles this one, of those with no more paired anions. So the film is also started from that lowest slab, strained to fit, and relaxed and run in the same way as the search's. It ends 0.25 J/m² lower, so the work of separation, the film's bare levels and the dipole are that film's. The field that carries the film's band edges to the interface in the joined cell is still fitted with the search's own film. Band edges are those of the unstrained bulk crystals in HSE06, plus any spin–orbit shift, lined up by the atoms' potentials in each slab's middle, and followed to the interface along any field there. The spin–orbit shifts of PbO are HSE06's own, on that build. They're how far the whole zone's edges move, against the mean potential, when the coupling is turned on.", "check_against_measurements": {"summary": "The valence offsets were compared with published measurements on 103 pairs, whatever face was measured, and the conduction offsets on 40, many of them derived from measured gaps. They were 0.91 and 0.93 eV off (root mean square). Half of the valence offsets were within 0.38 eV, but 19 missed by over 1 eV, and the worst by 3.9 eV. Sorted afterwards, those with a face that is said to be made neutral by a partly filled plane, or with a warning of a field, did no better than predicting no change, and those with a gap of over 6 eV were about 1.2 eV off. The work and the dipole are unchecked. About a fifth of the library was added after this comparison: most of its magnets, ordered alloys and semimetals, every crystal of over 24 atoms, and those with Pr, Nd or a noble gas.", "properties": {"valence offset": {"bar": "missed, with a mean error in a change of 0.92 eV, against a bar of 0.35 and 1.76 for predicting no change", "least_change_taken_as_resolved": "0.95 eV"}, "conduction offset": {"bar": "missed, with a mean error in a change of 0.70 eV, against a bar of 0.35 and 1.42 for predicting no change", "least_change_taken_as_resolved": "0.95 eV"}}}, "warnings": ["Nothing tests how far the two crystals would react in time, or whether this interface could be grown. Other faces, endings or oxygen contents can give very different values."], "caution": "Some of these results are doubtful; see the notes after them.", "substrate": {"formula": "PbO", "space_group": "Pbcm", "lattice_lengths_A": [5.915, 5.502, 4.724], "face": "(100)", "cells_in_the_ending": 1, "outer_planes_before_relaxing": "Pb₂, O₂ at 0.6 Å, O₂ at 2.2 Å, Pb₂ at 2.7 Å", "on_the_relaxed_bare_face": "each element's outermost atom lies at a depth of 0.0 Å for Pb and 0.6 Å for O", "hse06_gap_eV": 2.83, "r2scan_rvv10_gap_without_spin_orbit_coupling_eV": 2.45, "spin_orbit_coupling_included": true, "bare_ionisation_energy_eV": 5.46, "bare_electron_affinity_eV": 2.63}, "film": {"formula": "SiO2", "space_group": "P4_12_12", "lattice_lengths_A": [4.954, 4.954, 6.855], "face": "(101)", "cells_in_the_ending": 1, "outer_planes_before_relaxing": "O, SiO at 1.5 Å, SiO₂ at 2.0 Å, SiO₂ at 2.5 Å", "on_the_relaxed_bare_face": "each element's outermost atom lies at a depth of 0.0 Å for O and 0.7 Å for Si", "note": "The lattice lengths are the unstrained crystal's, and the bare levels the strained film's.", "hse06_gap_eV": 7.56, "r2scan_rvv10_gap_without_spin_orbit_coupling_eV": 6.27, "spin_orbit_coupling_included": false, "bare_ionisation_energy_eV": 8.8, "bare_electron_affinity_eV": 1.24}, "fit": "2 cells of SiO₂(101) on 3 of PbO(100), with [010] along [001], in 78.0 Å² and 216 atoms; the film is strained by −2.4% and −4.6% in the plane and −0.4% along its normal", "values": {"valence_offset_eV": null, "conduction_offset_eV": null, "work_of_separation_J_per_m2": null, "shortest_distance_across_A": 2.32, "interface_dipole_eV": null, "alignment": null}, "standard_errors": {}, "definitions": {"valence_offset_eV": "The film's valence edge less the substrate's.", "conduction_offset_eV": "The film's conduction edge less the substrate's.", "work_of_separation_J_per_m2": "The energy to part the interface into two relaxed slabs, with the film still strained.", "shortest_distance_across_A": "The shortest distance between an atom of the substrate and one of the film.", "interface_dipole_eV": "How far joining raises the film's levels against the substrate's, from where a common vacuum level puts them."}, "search": ["PbO ends, before relaxing and in one cell of its face, in Pb₂, O₂ at 0.6 Å, O₂ at 2.2 Å, Pb₂ at 2.7 Å", "SiO₂ ends, before relaxing and in one cell of its face, in O, SiO at 1.5 Å, SiO₂ at 2.0 Å, SiO₂ at 2.5 Å", "SiO₂ is chiral, and the search may have laid it in either hand"], "other_endings": [], "bonding": "shortest distance across 2.32 Å (O–Pb, the film's atom first); contacts within 1.17 times their covalent radii and 0.7 Å of both atoms' shortest: O–Pb 2.6 per nm² at 2.32–2.40 Å, Si–Pb 2.6 per nm² at 2.77–2.96 Å", "structure": {"cell_A": [[4.724, 0.0, 0.0], [0.0, 16.507, 0.0], [0.0, 0.0, 56.0]], "symbols": "Pb Pb O O O O Pb Pb Pb Pb O O O O Pb Pb Pb Pb O O O O Pb Pb Pb Pb O O O O Pb Pb Pb Pb O O O O Pb Pb Pb Pb O O O O Pb Pb Pb Pb O O O O Pb Pb Pb Pb O O O O Pb Pb Pb Pb O O O O Pb Pb Pb Pb O O O O Pb Pb Pb Pb O O O O Pb Pb Pb Pb O O O O Pb Pb O Si O O Si O O Si O O Si O O Si O O Si O O Si O O Si O O Si O O Si O O Si O O Si O O Si O O Si O O Si O O Si O O Si O O Si O O Si O O Si O O Si O O Si O O Si O O Si O O Si O O Si O O Si O O Si O O Si O O Si O O Si O O Si O O Si O O Si O O Si O O Si O O Si O O Si O O Si O O Si O", "substrate_atoms": 96, "positions_from_the_learned_potential_A": [[3.55, 2.79, 7.05], [1.19, 5.42, 7.04], [3.56, 4.98, 7.61], [1.19, 3.23, 7.61], [1.19, 0.49, 9.2], [3.56, 2.22, 9.2], [1.2, 2.67, 9.77], [3.56, 0.04, 9.76], [3.54, 2.81, 12.98], [1.18, 5.44, 12.98], [3.54, 5.0, 13.55], [1.18, 3.25, 13.55], [1.18, 0.5, 15.14], [3.54, 2.25, 15.14], [1.18, 2.69, 15.71], [3.54, 0.06, 15.71], [3.54, 2.81, 18.89], [1.18, 5.44, 18.89], [3.54, 5.0, 19.46], [1.18, 3.25, 19.46], [1.18, 0.5, 21.05], [3.54, 2.25, 21.05], [1.18, 2.69, 21.62], [3.54, 0.06, 21.62], [3.58, 2.38, 25.07], [1.2, 5.04, 24.69], [3.57, 4.56, 25.13], [1.19, 2.91, 25.61], [1.02, 0.52, 27.31], [3.51, 2.27, 27.33], [1.27, 2.62, 27.75], [3.44, 16.38, 27.96], [3.55, 8.29, 7.05], [1.19, 10.92, 7.04], [3.56, 10.48, 7.61], [1.19, 8.73, 7.61], [1.19, 5.99, 9.2], [3.56, 7.73, 9.2], [1.2, 8.17, 9.77], [3.56, 5.54, 9.76], [3.54, 8.31, 12.98], [1.18, 10.95, 12.98], [3.54, 10.5, 13.55], [1.18, 8.76, 13.55], [1.18, 6.01, 15.14], [3.54, 7.75, 15.14], [1.18, 8.2, 15.71], [3.54, 5.56, 15.71], [3.54, 8.31, 18.89], [1.18, 10.95, 18.89], [3.54, 10.5, 19.46], [1.18, 8.76, 19.46], [1.18, 6.01, 21.05], [3.54, 7.75, 21.05], [1.18, 8.2, 21.62], [3.54, 5.56, 21.62], [3.54, 7.96, 24.58], [1.16, 10.61, 24.77], [3.6, 10.12, 25.29], [1.23, 8.42, 25.05], [1.17, 5.59, 26.79], [3.61, 7.37, 26.66], [1.16, 7.77, 27.35], [3.6, 5.24, 27.45], [3.55, 13.79, 7.05], [1.19, 16.42, 7.04], [3.56, 15.98, 7.61], [1.19, 14.24, 7.61], [1.19, 11.49, 9.2], [3.56, 13.23, 9.2], [1.2, 13.67, 9.77], [3.56, 11.04, 9.76], [3.54, 13.81, 12.98], [1.18, 16.45, 12.98], [3.54, 16.0, 13.55], [1.18, 14.26, 13.55], [1.18, 11.51, 15.14], [3.54, 13.25, 15.14], [1.18, 13.7, 15.71], [3.54, 11.06, 15.71], [3.54, 13.81, 18.89], [1.18, 16.45, 18.89], [3.54, 16.0, 19.46], [1.18, 14.26, 19.46], [1.18, 11.51, 21.05], [3.54, 13.25, 21.05], [1.18, 13.7, 21.62], [3.54, 11.06, 21.62], [3.46, 13.36, 25.51], [1.11, 16.02, 25.34], [3.63, 15.56, 25.84], [1.35, 13.9, 26.33], [1.29, 10.94, 26.99], [3.7, 12.61, 27.6], [1.12, 12.83, 28.18], [3.5, 10.26, 27.52], [2.33, 10.21, 48.96], [2.58, 9.18, 47.84], [2.15, 7.55, 47.98], [4.15, 8.99, 47.35], [4.1, 12.83, 47.08], [2.58, 13.21, 47.19], [0.26, 14.11, 47.23], [1.79, 14.66, 46.96], [1.81, 9.62, 46.4], [4.65, 11.5, 46.56], [0.24, 9.86, 46.31], [1.98, 6.79, 45.4], [4.42, 9.57, 44.83], [2.22, 14.53, 43.88], [1.82, 12.97, 43.9], [3.77, 14.69, 43.46], [3.93, 10.04, 43.39], [2.38, 10.46, 43.33], [0.02, 11.35, 42.9], [1.57, 11.77, 42.85], [1.41, 7.12, 42.77], [4.18, 8.84, 42.36], [4.58, 7.28, 42.36], [1.97, 12.27, 41.37], [4.33, 6.71, 40.87], [2.22, 11.7, 39.88], [1.82, 10.14, 39.88], [3.77, 11.86, 39.47], [3.93, 7.21, 39.39], [2.38, 7.63, 39.33], [0.02, 8.52, 38.91], [1.57, 8.94, 38.85], [1.41, 12.55, 38.77], [4.18, 14.26, 38.36], [4.58, 12.7, 38.36], [1.97, 9.43, 37.37], [4.33, 12.14, 36.87], [2.22, 8.87, 35.88], [1.82, 7.31, 35.89], [3.77, 9.02, 35.47], [3.93, 12.63, 35.39], [2.38, 13.05, 35.34], [0.02, 13.94, 34.91], [1.57, 14.36, 34.86], [1.41, 9.71, 34.78], [4.2, 11.45, 34.36], [4.57, 9.89, 34.37], [2.15, 14.82, 33.43], [4.22, 9.43, 32.85], [2.72, 14.53, 31.97], [2.31, 13.01, 31.56], [4.3, 14.78, 31.79], [4.06, 10.02, 31.36], [2.57, 10.49, 30.9], [0.2, 11.39, 31.17], [1.68, 11.82, 30.69], [1.75, 7.32, 30.96], [4.49, 8.84, 30.36], [0.18, 7.26, 30.51], [0.24, 14.7, 29.18], [2.33, 1.95, 48.96], [2.58, 0.93, 47.84], [2.15, 15.8, 47.98], [4.15, 0.74, 47.35], [4.1, 4.58, 47.08], [2.58, 4.96, 47.19], [0.26, 5.86, 47.23], [1.79, 6.41, 46.96], [1.81, 1.37, 46.4], [4.65, 3.24, 46.56], [0.24, 1.61, 46.31], [1.98, 15.05, 45.4], [4.42, 1.32, 44.83], [2.22, 6.28, 43.88], [1.82, 4.72, 43.9], [3.77, 6.43, 43.46], [3.93, 1.79, 43.39], [2.38, 2.21, 43.33], [0.02, 3.1, 42.9], [1.57, 3.51, 42.85], [1.41, 15.38, 42.77], [4.18, 0.58, 42.36], [4.58, 15.53, 42.36], [1.97, 4.01, 41.37], [4.33, 14.97, 40.87], [2.22, 3.45, 39.88], [1.82, 1.89, 39.88], [3.77, 3.6, 39.47], [3.93, 15.47, 39.39], [2.38, 15.88, 39.33], [0.02, 0.27, 38.91], [1.57, 0.68, 38.85], [1.41, 4.29, 38.77], [4.18, 6.01, 38.36], [4.58, 4.45, 38.36], [1.97, 1.18, 37.37], [4.33, 3.88, 36.87], [2.22, 0.62, 35.88], [1.82, 15.57, 35.89], [3.77, 0.77, 35.47], [3.93, 4.38, 35.39], [2.38, 4.8, 35.34], [0.02, 5.69, 34.91], [1.57, 6.11, 34.86], [1.41, 1.46, 34.78], [4.19, 3.19, 34.35], [4.58, 1.64, 34.38], [2.03, 6.39, 33.34], [4.25, 1.14, 32.87], [2.53, 6.22, 31.83], [2.22, 4.72, 31.19], [4.1, 6.53, 31.74], [4.09, 1.69, 31.37], [2.58, 2.09, 30.96], [0.18, 3.07, 31.1], [1.66, 3.37, 30.55], [1.97, 15.57, 30.99], [4.64, 0.53, 30.39], [0.41, 15.47, 30.55], [0.01, 6.48, 29.17]], "relaxed_positions_A": [[3.55, 2.79, 7.05], [1.19, 5.42, 7.04], [3.56, 4.98, 7.61], [1.19, 3.23, 7.61], [1.19, 0.49, 9.2], [3.56, 2.22, 9.2], [1.2, 2.67, 9.77], [3.56, 0.04, 9.76], [3.54, 2.81, 12.98], [1.18, 5.44, 12.98], [3.54, 5.0, 13.55], [1.18, 3.25, 13.55], [1.18, 0.5, 15.14], [3.54, 2.25, 15.14], [1.18, 2.69, 15.71], [3.54, 0.06, 15.71], [3.54, 2.81, 18.89], [1.18, 5.44, 18.89], [3.54, 5.0, 19.46], [1.18, 3.25, 19.46], [1.18, 0.5, 21.05], [3.54, 2.25, 21.05], [1.18, 2.69, 21.62], [3.54, 0.06, 21.62], [3.57, 2.42, 25.03], [1.19, 5.06, 24.7], [3.55, 4.59, 25.16], [1.16, 2.91, 25.62], [1.01, 0.51, 27.32], [3.48, 2.22, 27.29], [1.26, 2.62, 27.74], [3.43, 16.38, 27.93], [3.55, 8.29, 7.05], [1.19, 10.92, 7.04], [3.56, 10.48, 7.61], [1.19, 8.73, 7.61], [1.19, 5.99, 9.2], [3.56, 7.73, 9.2], [1.2, 8.17, 9.77], [3.56, 5.54, 9.76], [3.54, 8.31, 12.98], [1.18, 10.95, 12.98], [3.54, 10.5, 13.55], [1.18, 8.76, 13.55], [1.18, 6.01, 15.14], [3.54, 7.75, 15.14], [1.18, 8.2, 15.71], [3.54, 5.56, 15.71], [3.54, 8.31, 18.89], [1.18, 10.95, 18.89], [3.54, 10.5, 19.46], [1.18, 8.76, 19.46], [1.18, 6.01, 21.05], [3.54, 7.75, 21.05], [1.18, 8.2, 21.62], [3.54, 5.56, 21.62], [3.55, 7.95, 24.59], [1.17, 10.58, 24.77], [3.57, 10.11, 25.31], [1.18, 8.38, 25.09], [1.14, 5.59, 26.8], [3.58, 7.37, 26.7], [1.16, 7.77, 27.37], [3.59, 5.25, 27.48], [3.55, 13.79, 7.05], [1.19, 16.42, 7.04], [3.56, 15.98, 7.61], [1.19, 14.24, 7.61], [1.19, 11.49, 9.2], [3.56, 13.23, 9.2], [1.2, 13.67, 9.77], [3.56, 11.04, 9.76], [3.54, 13.81, 12.98], [1.18, 16.45, 12.98], [3.54, 16.0, 13.55], [1.18, 14.26, 13.55], [1.18, 11.51, 15.14], [3.54, 13.25, 15.14], [1.18, 13.7, 15.71], [3.54, 11.06, 15.71], [3.54, 13.81, 18.89], [1.18, 16.45, 18.89], [3.54, 16.0, 19.46], [1.18, 14.26, 19.46], [1.18, 11.51, 21.05], [3.54, 13.25, 21.05], [1.18, 13.7, 21.62], [3.54, 11.06, 21.62], [3.47, 13.38, 25.49], [1.1, 16.03, 25.32], [3.62, 15.58, 25.82], [1.33, 13.9, 26.32], [1.26, 10.92, 26.99], [3.69, 12.62, 27.58], [1.12, 12.82, 28.15], [3.51, 10.26, 27.53], [2.33, 10.23, 48.94], [2.58, 9.2, 47.83], [2.15, 7.57, 47.96], [4.15, 9.01, 47.34], [4.09, 12.85, 47.07], [2.58, 13.23, 47.18], [0.26, 14.13, 47.22], [1.79, 14.68, 46.94], [1.81, 9.64, 46.39], [4.65, 11.52, 46.54], [0.24, 9.88, 46.29], [1.97, 6.81, 45.39], [4.42, 9.59, 44.81], [2.21, 14.55, 43.87], [1.82, 12.99, 43.89], [3.76, 14.71, 43.45], [3.93, 10.06, 43.37], [2.38, 10.48, 43.32], [0.01, 11.37, 42.89], [1.56, 11.79, 42.84], [1.4, 7.14, 42.76], [4.18, 8.86, 42.34], [4.58, 7.3, 42.35], [1.97, 12.29, 41.35], [4.33, 6.73, 40.86], [2.22, 11.72, 39.87], [1.81, 10.16, 39.87], [3.76, 11.88, 39.45], [3.93, 7.23, 39.38], [2.38, 7.65, 39.32], [0.01, 8.54, 38.89], [1.56, 8.96, 38.84], [1.4, 12.57, 38.76], [4.18, 14.28, 38.34], [4.58, 12.72, 38.35], [1.97, 9.45, 37.36], [4.33, 12.16, 36.86], [2.22, 8.89, 35.87], [1.81, 7.33, 35.87], [3.76, 9.05, 35.46], [3.93, 12.66, 35.38], [2.38, 13.07, 35.32], [0.01, 13.96, 34.9], [1.56, 14.38, 34.84], [1.4, 9.73, 34.76], [4.19, 11.46, 34.35], [4.57, 9.9, 34.34], [2.16, 14.85, 33.43], [4.21, 9.45, 32.84], [2.72, 14.56, 31.95], [2.31, 13.04, 31.54], [4.31, 14.82, 31.8], [4.07, 10.04, 31.33], [2.57, 10.51, 30.89], [0.2, 11.41, 31.16], [1.68, 11.84, 30.68], [1.78, 7.36, 30.96], [4.5, 8.86, 30.34], [0.2, 7.28, 30.52], [0.24, 14.69, 29.2], [2.33, 1.97, 48.94], [2.58, 0.95, 47.83], [2.15, 15.82, 47.96], [4.15, 0.76, 47.34], [4.09, 4.6, 47.07], [2.58, 4.98, 47.18], [0.26, 5.88, 47.22], [1.79, 6.43, 46.94], [1.81, 1.39, 46.39], [4.65, 3.26, 46.54], [0.24, 1.63, 46.29], [1.97, 15.07, 45.39], [4.42, 1.34, 44.81], [2.21, 6.3, 43.87], [1.82, 4.74, 43.89], [3.76, 6.45, 43.45], [3.93, 1.81, 43.37], [2.38, 2.23, 43.32], [0.01, 3.12, 42.89], [1.56, 3.53, 42.84], [1.4, 15.4, 42.76], [4.18, 0.6, 42.34], [4.58, 15.55, 42.35], [1.97, 4.03, 41.35], [4.33, 14.99, 40.86], [2.22, 3.47, 39.87], [1.81, 1.91, 39.87], [3.76, 3.62, 39.45], [3.93, 15.49, 39.38], [2.38, 15.9, 39.32], [0.01, 0.29, 38.89], [1.56, 0.7, 38.84], [1.4, 4.31, 38.76], [4.18, 6.03, 38.34], [4.58, 4.47, 38.35], [1.97, 1.2, 37.36], [4.33, 3.9, 36.86], [2.22, 0.64, 35.87], [1.81, 15.59, 35.87], [3.76, 0.79, 35.46], [3.93, 4.4, 35.38], [2.38, 4.82, 35.32], [0.01, 5.71, 34.9], [1.56, 6.13, 34.84], [1.4, 1.48, 34.76], [4.18, 3.21, 34.34], [4.57, 1.65, 34.36], [2.04, 6.43, 33.34], [4.25, 1.15, 32.85], [2.56, 6.27, 31.83], [2.26, 4.77, 31.2], [4.13, 6.6, 31.79], [4.12, 1.72, 31.35], [2.61, 2.13, 30.92], [0.23, 3.1, 31.14], [1.69, 3.41, 30.56], [1.98, 15.6, 30.98], [4.66, 0.55, 30.38], [0.42, 15.49, 30.54], [0.01, 6.44, 29.22]], "largest_force_eV_per_A": 0.058}, "notes_on_the_results": {"warnings": ["Alone, the slab of SiO₂ has states deep in its gap, as a face that isn't fully reconstructed does. Its bare levels, the dipole and the work may therefore be far from a real surface's, and so may the line-up where the crystals hardly bond.", "Alone, the slab of SiO₂ has rearranged, moving an atom of O by 2.7 Å. Its bare levels are that slab's, and the work is measured against it.", "The joined cell is the search's own, and wasn't started again from the lower bare film, so it may not be the lowest. A lower one would have a higher work, and could have another line-up and dipole.", "The comparison with measurements had each search's own bare slabs and joined cell, so it doesn't test a work that is found this way.", "The comparison with measurements had no search of the whole zone, and took every spin–orbit shift from r²SCAN, so it doesn't test how the edges of PbO are found here."], "why_null": "Values of valence_offset_eV, conduction_offset_eV, work_of_separation_J_per_m2, interface_dipole_eV and alignment that aren't known to be sound are left out."}, "run_times": ["structure search with the learned potential PET-MAD and D3 (216 atoms): 576 s on 16 vCPUs (AMD EPYC).", "r²SCAN+rVV10 potentials and edges of a bulk crystal in our DFT code, 2 runs (8 to 12 atoms): 3 to 4 s each on 16 vCPUs (AMD EPYC).", "HSE06 band edges of a bulk crystal in our DFT code, 2 runs (8 to 12 atoms): 5 to 8 s each on 16 vCPUs (AMD EPYC).", "r²SCAN+rVV10 relaxation of a slab in our DFT code, 3 runs (96 to 216 atoms): 155 to 926 s each on 16 vCPUs (AMD EPYC, Intel Xeon).", "r²SCAN+rVV10 single point of a slab in our DFT code, 3 runs (96 to 216 atoms): 81 to 422 s each on 16 vCPUs (AMD EPYC, Intel Xeon).", "r²SCAN+rVV10 relaxation of the film that starts from the table's slab in our DFT code (120 atoms): 367 s on 16 vCPUs (Intel Xeon).", "r²SCAN+rVV10 single point of the film that starts from the table's slab in our DFT code (120 atoms): 124 s on 16 vCPUs (Intel Xeon).", "HSE06 band edges of PbO, at listed points and over the zone, in our DFT code (8 atoms): 32 s on 16 vCPUs (Intel Xeon).", "HSE06 band edges of PbO over the zone, without and with spin–orbit coupling, each started from r²SCAN, in our DFT code (8 atoms): 42 s on 16 vCPUs (Intel Xeon).", "HSE06 band edges of SiO₂, at listed points and over the zone, in our DFT code (12 atoms): 13 s on 16 vCPUs (AMD EPYC)."]}